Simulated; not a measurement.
{"formula": "Cs2Os2OF10", "space_group": "P2/c", "property": "magnetic ground state among collinear orders", "method": {"name": "r²SCAN", "program": "dft", "known_error": "On insulators without a U in our tests, it told rightly whether a magnet has a net moment or is an antiferromagnet in 124 of 135, missed measured ordered moments by 0.4 μB on average, and gave an order to 9 of 22 that really have none. Its competing phases and elements may have used any of our builds. Put on one zero, their energies agreed within 0.13 meV per atom in nine of ten, but about one magnetic run in fifty ended in another state."}, "notes": ["The moments are spins alone, and a site's is that within a sphere whose radius is about 0.4 of its atom's shortest bond. That holds only a third to three quarters of a 4d or 5d ion's spin.", "A label such as F1 counts that element's sites, in the structure's order.", "The values with spin–orbit coupling rest on a further run, with no atom moved and the spins started along c. All the others leave it out.", "With spin–orbit coupling a gap in r²SCAN is usually too narrow, so it needn't be nearer the real one than the gap without.", "The magnetic orders were compared without spin–orbit coupling, which is strong on Os, and can change which is lowest."], "caution": "Some of these results are doubtful; see the notes after them.", "structure": {"cell": {"a": 7.456, "b": 5.126, "c": 14.039, "beta": 100.58}, "sites": [["Cs", "4g", 0.2665, 0.115, 0.0886], ["Os", "4g", 0.2099, 0.4818, 0.8324], ["O", "2e", 0, 0.4142, 0.25], ["F", "4g", 0.0907, 0.1709, 0.8606], ["F", "4g", 0.1419, 0.3668, 0.4451], ["F", "4g", 0.2945, 0.3324, 0.7252], ["F", "4g", 0.3422, 0.2124, 0.3129], ["F", "4g", 0.4241, 0.3486, 0.914]], "relaxed_in": "r²SCAN", "starting_structure": "a guess, made by putting other elements into another crystal's structure, and relaxing or resizing it with learned potentials"}, "values": {"magnetic_order": "antiferromagnetic", "kind_of_order_is_decided_in_this_method": true, "net_moment_μB_per_formula_unit": 0.0, "site_moments_μB": {"Os": [1.18, -1.18], "F1": [0.1, -0.1], "F2": [0.09, -0.09], "F3": [0.1, -0.1], "F4": [0.1, -0.1], "F5": [0.08, -0.08]}, "with_spin_orbit": {"sizes_of_spin_moments_μB": {"Os": 1.14}}, "without_it_on_the_same_k_points": {"sizes_of_spin_moments_μB": {"Os": 1.18}}, "list_of_orders_from_another_structure_or_filling": [{"order": "spins opposed in all of the Os–Os pairs at 3.53 Å, all at 5.13 Å, all at 5.27 Å and all at 5.78 Å", "energy_meV_per_magnetic_atom": -343}, {"order": "the ground state's order (spins opposed in all of the Os–Os pairs at 3.53 Å, none at 5.13 Å, all at 5.27 Å and all at 5.78 Å)", "energy_meV_per_magnetic_atom": -343}, {"order": "spins opposed in all of the Os–Os pairs at 3.53 Å, none at 5.13 Å, all at 5.27 Å and none at 5.78 Å", "energy_meV_per_magnetic_atom": -343}, {"order": "spins opposed in all of the Os–Os pairs at 3.53 Å, all at 5.13 Å, none at 5.27 Å and all at 5.78 Å", "energy_meV_per_magnetic_atom": -343}, {"order": "parallel spins", "energy_meV_per_magnetic_atom": 0}]}, "ground_state": {"method": "r²SCAN", "program": "dft", "energy_above_hull_meV_per_atom": 0}, "notes_on_the_results": {"notes": ["By their coarse meshes of k-points, the list's energies can be several meV off.", "The runs in the list of orders had another structure, spin state or filling of the orbitals than the ground state, so their energies don't measure the coupling of its spins.", "The crystal's relaxation moved far from the starting structure.", "Spins are opposed in all of the Os–Os pairs at 3.53 Å. The spins form alternating (100) layers, 3.1 to 4.3 Å apart. The pairs that O bridges at over 140° are Os–O–Os at 3.53 Å (146°), all opposed.", "This is the lowest state found from 29 collinear starts. The list's distances and energies, per Os, are from rougher runs with fewer k-points, on one structure close to the final one. With the two compared states relaxed and with the full k-points, this state lies 215 meV per Os below parallel spins. The list leaves out further states, from −343 up.", "Parallel spins gain 75 meV per Os when they are relaxed from the opposed order's symmetrised structure, with the net moment held at 12 μB in the primitive cell, instead of the 4.0 that they had reached freely. That shifts atoms by up to 0.41 Å, and the gain includes any tilts or other moves that come with it. The comparison of the orders is with that state.", "Without a U, the gap in r²SCAN of a compound with moments on an open d shell can be several times too narrow."]}}